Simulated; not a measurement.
{"reaction": "PtCl2(CO)2 + CH3CH2OH → Pt(CH3CH2O)Cl(CO)2 + HCl", "what": "Protolysis in the gas: the CH3CH2O of CH3CH2OH takes the place of Cl on Pt, and that leaves with its H.", "about": "One reaction of two uncharged molecules in the gas. The first is a precursor for atomic layer or chemical vapour deposition, a fragment of one or the product of its earlier exchanges, and the other a co-reactant, etchant, by-product or radical that it may meet. Such reactions run where doses overlap, and are only analogues of those on a surface. The reaction was listed by rule, so the same pair may react faster in another way, and its molecules may never have been made. Each is taken as a monomer, though some, such as BH3 and many of Al's, dimerise. Formulas show which atoms are joined, and no multiple bonds.", "method": {"program": "PySCF 2.15.1, in Gaussian basis sets with density fitting. Elements beyond Kr have scalar-relativistic core potentials, and lighter ones no relativity.", "search": "The learned potential OrbMol-v2 searched each molecule's shapes, conformers and spins. It sought the path from random guesses with the bonds half made, and by drawing the free molecules together, and followed each saddle down on both sides. Isomers of one complex are taken to interconvert freely.", "structures": "The lowest few forms of each molecule and the lowest path's saddles were relaxed in ωB97X-D3(BJ), in def2-TZVP with def2-SVP on C and H. So were that path's intermediates, and the reactants' complex and the deepest one where the potential binds them by over 34 kJ/mol, in one whole spin. That functional also gave the harmonic vibrations (by finite differences), the dipoles, the Mayer bond orders and the Hirshfeld charges, whose free atoms are spherical, spin-restricted Hartree–Fock ones.", "energies": "Single points on those structures in def2-TZVPD, with no counterpoise correction. ωB97M-V is the main method, and each molecule has the spin that is lowest in it. Open shells are unrestricted, and so is a singlet saddle, pair's complex or molecule with a partly filled d shell, where ωB97X-D3(BJ) finds that lower. Those states were tested for stability only in that functional, from which the others start. The d⁰ molecules of Cr, Ru and Os were tested too, unless a doubt says otherwise, but are taken as open shells only where all four functionals prefer that by 8 kJ/mol or more, since exact exchange favours it. Other singlet molecules are restricted and untested. r²SCAN has no exact exchange, and usually puts barriers too low. Spin–orbit coupling is left out, but for the levels of free O, OH and halogen atoms, which are from separate first-order PBE0 runs in our DFT code.", "CCSD(T)": "On restricted Hartree–Fock orbitals with a frozen core, in def2-TZVPP, plus MP2's change on going to def2-QZVPP. It isn't extrapolated to a complete basis. Transition metals' outer s and p shells, and the d shells of Ga to Br and In to I, are correlated in these valence bases with no counterpoise correction, which overbinds their saddles and complexes (by up to 26 kJ/mol, or 39%, in a few tests in MP2).", "thermal_terms": "Ideal gases at 1 bar, of rigid rotors with unscaled harmonic vibrations, each in one conformer. The entropy of modes under about 100 cm⁻¹ is damped by Grimme's formula. All the methods share these terms.", "rates": "Transition-state theory from the free reactants over each saddle, with Eckart's tunnelling. That is in series with their meeting, as hard spheres 5 Å across, and with the products' parting, by detailed balance with such a meeting (or for a single product, with its falling apart at kT/h). They're forward rates, in the limit of high pressure, with any complex in a steady state. An error of 10 kJ/mol changes one eightfold at 300 °C. The shared entropies' error can be tenfold too, and isn't in the spread."}, "known_errors": ["Against measurements on small molecules, ωB97M-V missed three of our five marks. Its reaction enthalpies are off by 7 kJ/mol on average (8%) in 27 cases with no transition metal, which passed, and by 20 (24%) in 14 with one, which missed. Its 16 rates of abstraction are off threefold on average, which passed. Its 12 other rates are off twentyfold, and their changes between like cases by 106%, which missed. The worst are its only two of transition metals: Ti(NMe2)4 with NH3 is ten million times too slow, for no known reason, and Fe(CO)4 with H2, which changes spin, 20,000 times too fast. Its 20 activation energies are off by 7 kJ/mol (42%), which missed. In that order CCSD(T), which lacks that Ti case, is off by 6%, 16%, elevenfold, eightfold and 21%. Four more cases have no calculated rate. Nearly all the rates are of silanes and germanes, and none is of Mo, W, Ru, Rh or Ir, nor of an exchange between centres, a silylation, an addition to an oxo or a transfer of O.", "In 47 random cases with a rate, most of them small, a separate search from other random starts gave one over ten times higher in 1 (2%), by 300,000 times, and over ten times lower in 2.", "DFT refines only the potential's lowest saddle for a stage, unless that fails. "], "molecules": {"PtCl2(CO)2": {"spin": "singlet", "reacting_bonds": ["Pt–Cl 2.28 Å, order 0.81"], "charges_e": ["Pt +0.33"], "dipole_D": 5.68, "symmetry_number": 2}, "CH3CH2OH": {"spin": "singlet", "reacting_bonds": ["H–O 0.96 Å, order 0.98"], "dipole_D": 1.66, "symmetry_number": 1}, "Pt(CH3CH2O)Cl(CO)2": {"spin": "singlet", "reacting_bonds": ["Pt–O 1.96 Å, order 0.74"], "charges_e": ["Pt +0.37"], "dipole_D": 3.75, "symmetry_number": 1}, "HCl": {"spin": "singlet", "reacting_bonds": ["H–Cl 1.28 Å, order 0.99"], "dipole_D": 1.26, "symmetry_number": 1}}, "reaction_enthalpy_at_298_K_kJ_mol": {"ωB97M-V": 74.0, "PW6B95-D3(BJ)": 73.3, "PBE0-D3(BJ)": 75.3, "r²SCAN-D4": 64.6, "CCSD(T)": 66.6, "range": "10.7 kJ/mol, 15% of their mean size", "signs": "agree"}, "of_which_zero_point_kJ_mol": -10.0, "reaction_entropy_at_298_K_J_mol_K": -23.0, "ωB97M-V_reaction_free_energy_at_1_bar_kJ_mol": {"100 °C": 83.0, "200 °C": 85.7, "300 °C": 88.4, "400 °C": 91.0}, "paths": [{"whole_spin": "singlet", "tries": 282, "path": "The lowest found. A lower one may exist.", "stages": [{"saddle_between": "the reactants' complex and the products' complex, by descents in DFT", "imaginary_mode_cm-1": "132i", "enthalpy_over_the_free_reactants_at_298_K_kJ_mol": {"ωB97M-V": 82.4, "PW6B95-D3(BJ)": 91.0, "PBE0-D3(BJ)": 93.4, "r²SCAN-D4": 93.1, "CCSD(T)": 93.4, "range": "11.0 kJ/mol, 12% of their mean size", "signs": "agree"}, "of_which_zero_point_kJ_mol": 3.5, "entropy_at_298_K_J_mol_K": -166.9, "parting": ["Pt–Cl 2.71 Å, order 0.41", "H–O 0.99 Å, order 0.84"], "forming": ["Pt–O 2.29 Å, order 0.28", "H–Cl 2.02 Å, order 0.18"], "charge_on_the_first_reactants_atoms_e": -0.08, "structure_Å": "Pt 0.00 0.00 0.00; C 0.94 -0.40 -1.67; O 1.51 -0.65 -2.61; C -0.83 0.39 1.70; O -1.29 0.63 2.70; Cl -1.35 -2.08 -1.11; Cl 2.02 0.04 1.06; C -1.20 2.79 -1.83; H -1.17 3.43 -2.73; H -0.16 2.61 -1.50; H -1.72 3.34 -1.03; C -1.91 1.49 -2.14; H -2.94 1.67 -2.48; H -1.38 0.92 -2.93; O -1.97 0.68 -0.95; H -2.21 -0.25 -1.18"}], "lowest_complexes_found": [{"what": "the reactants' complex", "enthalpy_over_the_free_reactants_at_298_K_kJ_mol": {"ωB97M-V": -28.1, "PW6B95-D3(BJ)": -25.0, "PBE0-D3(BJ)": -25.0, "r²SCAN-D4": -25.3, "range": "3.1 kJ/mol, 12% of their mean size", "signs": "agree"}, "entropy_at_298_K_J_mol_K": -145.3, "parting": ["Pt–Cl 2.30 Å, order 0.78", "H–O 0.97 Å, order 0.95"], "forming": ["Pt–O 3.24 Å, order 0.06", "H–Cl 2.58 Å, order 0.04"], "charge_on_the_first_reactants_atoms_e": 0.02}]}], "rates": {"°C": [100, 200, 300, 400], "log10_rate_constant_cm3_per_molecule_and_s": {"ωB97M-V": [-26.8, -24.3, -22.7, -21.5], "PW6B95-D3(BJ)": [-28.0, -25.3, -23.5, -22.2], "PBE0-D3(BJ)": [-28.3, -25.5, -23.7, -22.4], "r²SCAN-D4": [-28.3, -25.5, -23.7, -22.4], "CCSD(T)": [-28.3, -25.5, -23.7, -22.4], "range": [1.5, 1.2, 1.0, 0.9]}, "ωB97M-V_log10_chance_per_collision": [-17.3, -14.9, -13.3, -12.2], "ωB97M-V_limited_at_300_°C_by": "a saddle", "ωB97M-V_tunnelling_factor_at_the_highest_saddle": [1.0, 1.0, 1.0, 1.0]}, "run_times": ["search over shapes, conformers and spins, with the learned potential OrbMol-v2, 4 runs (2 to 14 atoms): 10 to 94 s each on 4 vCPUs (AMD EPYC, Intel Xeon).", "ωB97X-D3(BJ) relaxations and vibrations, and single points in four functionals, in PySCF (7 atoms): 2,332 s on 16 vCPUs (AMD EPYC).", "ωB97X-D3(BJ) relaxations and vibrations, and single points in four functionals, in PySCF, 2 runs (2 to 9 atoms): 8 to 112 s each on 4 vCPUs (AMD EPYC, Intel Xeon).", "ωB97X-D3(BJ) relaxations and vibrations, and single points in four functionals, in PySCF (14 atoms): 2,520 s on 8 vCPUs (Intel Xeon).", "search for a reaction's path, with the learned potential OrbMol-v2, 3 runs (16 atoms): 430 to 804 s each on 16 vCPUs (AMD EPYC).", "ωB97X-D3(BJ) saddle search and vibrations, and single points in four functionals, in PySCF (16 atoms): 3,080 s on 16 vCPUs (AMD EPYC).", "ωB97X-D3(BJ) relaxation of a complex, its vibrations, and single points in four functionals, in PySCF (16 atoms): 2,734 s on 16 vCPUs (AMD EPYC).", "CCSD(T) in a triple-zeta basis, and MP2 in that and a quadruple-zeta one, in PySCF, 2 runs (14 to 16 atoms): 3,940 to 12,744 s each on 32 vCPUs (AMD EPYC, Intel Xeon).", "CCSD(T) in a triple-zeta basis, and MP2 in that and a quadruple-zeta one, in PySCF (7 atoms): 822 s on 16 vCPUs (AMD EPYC).", "CCSD(T) in a triple-zeta basis, and MP2 in that and a quadruple-zeta one, in PySCF, 2 runs (2 to 9 atoms): 4 to 73 s each on 4 vCPUs (AMD EPYC, Intel Xeon)."]}